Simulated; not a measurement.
{"property": "energy of slip along a plane", "host": "RuAl", "host_structure": "B2", "slip": "slip by 1/2[1 -1 1] on (1 1 0)", "condition": "−2% of biaxial strain", "series": ["The slip by 1/2[1 -1 1] on (1 1 0) in B2 RuAl, by biaxial strain"], "definition": "It's the generalised stacking-fault energy: the excess over the perfect crystal, for each unit of area, as the crystal above a plane slips on that below. Its highest value is the unstable fault energy, and isn't a dislocation's Peierls barrier. On the straight path the atoms and the cell relax only along the normal. On the free path they also relax sideways, at right angles to the vector. No atom relaxes along the vector, and the plane keeps its smallest cell, so a lower route may exist. The strain lies in the fault's plane, and the crystal is free along the normal.", "method": "r²SCAN, with plane waves and PAW, in a leaning periodic cell of 20 atoms with no vacuum, and one slip plane in its 21 Å. The learned potential PET-MAD mapped 99 shifts, up to 0.9 Å to either side of the straight path, in the unstrained neutral crystal. Its lowest route gave the free path's starts. The plane waves faded out smoothly about a cutoff of 450 eV, with Gaussian smearing of 0.2 eV, and energies are taken to zero width. It was relaxed on 11×8×2 k-points, and its energy is on 19×14×2. The DFT code's search for lower electronic states ran on each final structure, and included magnetic ones. PBEsol, RPBE and LDA repeated the highest points and the end as single points on r²SCAN's structures, at 360, 360 and 360 eV. The structures were scaled by 0.998 for PBEsol, 1.013 for RPBE and 0.990 for LDA, which brings the pure host to that functional's own volume. There is no spin–orbit coupling, and no vibration or temperature. Neighbours are listed out to 3.15 Å, or to 1.22 times the nearest one's distance if that is more.", "known_errors": "The energy of slip hasn't been checked against measurements. Cells half as long again moved six curves' tops by 0.3% on average. A search on a wider grid, with about four times the points, found no lower unbroken path for any of 20 curves drawn at random. The effect of strain or of carriers hasn't been checked against measurements.", "doubts": ["Some of these results are doubtful; see the notes after them."], "geometry_r2SCAN": {"vector_in_the_printed_cells_ang": [-1.462, -2.067, 0.0], "its_length_ang": 2.532, "gap_between_the_atomic_planes_ang": 2.14}, "straight_path": {"highest_energy_mJ_per_m2": {"r2SCAN": 1147, "PBEsol": 1136, "RPBE": 1020, "LDA": 1177}, "agreement": "The methods agree on the sign. They span 157, or 14% of their mean size.", "its_share_of_the_vector": 0.52, "steepest_slope_r2SCAN_GPa": 14.31, "curve_r2SCAN": {"share_of_the_vector": [0.1, 0.2, 0.3, 0.4, 0.5, 0.52, 0.6, 0.7, 0.8, 0.9, 1.0], "energy_mJ_per_m2": [136, 461, 800, 1039, 1145, 1147, 1096, 932, 760, 632, 584], "restoring_stress_GPa": [10.1, 14.3, 11.78, 7.29, 1.27, 0.11, -4.54, -7.06, -6.16, -3.83, 0.0], "expansion_along_the_normal_ang": [0.02, 0.06, 0.12, 0.17, 0.2, 0.2, 0.22, 0.22, 0.21, 0.2, 0.2], "largest_moment_muB": [0.0, 0.0, 0.25, 0.24, 0.0, 0.0, 0.0, 0.0, 0.0, 0.0, 0.0], "shortest_distance_across_the_plane_ang": ["Ru–Al 2.54", "Al–Ru 2.54", "Ru–Al 2.57", "Ru–Ru 2.56", "Ru–Ru 2.51", "Ru–Ru 2.50", "Ru–Ru 2.47", "Ru–Ru 2.46", "Ru–Ru 2.48", "Ru–Ru 2.53", "Ru–Ru 2.60"]}, "at_the_highest_point_r2SCAN": {"on_the_coarser_mesh_mJ_per_m2": 1152, "nearest_inequivalent_atoms": [{"element": "Ru", "height_ang": -3.22, "neighbours_ang": "2 Al at 2.516, 4 Al at 2.532, 2 Al at 2.592, 2 Ru at 2.924, 2 Ru at 2.970, 2 Ru at 3.042", "bader_charge_e": -2.33}, {"element": "Al", "height_ang": -3.22, "neighbours_ang": "4 Ru at 2.532, 2 Ru at 2.591, 2 Ru at 2.662, 2 Al at 2.905, 2 Al at 2.924, 2 Al at 2.981", "bader_charge_e": 2.15}, {"element": "Al", "height_ang": -1.17, "neighbours_ang": "2 Ru at 2.516, 4 Ru at 2.539, 1 Ru at 2.676, 1 Al at 2.824, 2 Al at 2.905, 2 Al at 2.924", "bader_charge_e": 2.05}, {"element": "Ru", "height_ang": -0.99, "neighbours_ang": "1 Ru at 2.499, 4 Al at 2.539, 2 Al at 2.662, 1 Al at 2.676, 2 Ru at 2.924, 2 Ru at 3.042", "bader_charge_e": -1.86}, {"element": "Ru", "height_ang": 1.17, "neighbours_ang": "1 Ru at 2.499, 4 Al at 2.539, 2 Al at 2.662, 1 Al at 2.676, 2 Ru at 2.924, 2 Ru at 3.042", "bader_charge_e": -1.86}, {"element": "Al", "height_ang": 1.36, "neighbours_ang": "2 Ru at 2.516, 4 Ru at 2.539, 1 Ru at 2.676, 1 Al at 2.824, 2 Al at 2.905, 2 Al at 2.924", "bader_charge_e": 2.05}], "cell_ang": [[2.924, 0.0, 0.0], [0.0, 4.134, 0.0], [-0.76, -1.075, 21.606]], "atoms_ang": ["Ru 0.000 0.000 1.043", "Al 1.462 2.067 1.042", "Ru 0.000 2.067 3.181", "Al 1.462 0.000 3.187", "Ru 0.000 0.000 5.330", "Al 1.462 2.067 5.321", "Ru 0.000 2.067 7.462", "Al 1.462 0.000 7.468", "Ru 0.000 0.000 9.694", "Al 1.462 2.067 9.510", "Ru 2.163 0.992 11.857", "Al 0.702 3.060 12.042", "Ru 2.163 3.060 14.089", "Al 0.702 0.992 14.083", "Ru 2.163 0.992 16.222", "Al 0.702 3.060 16.230", "Ru 2.163 3.060 18.371", "Al 0.702 0.992 18.364", "Ru 2.163 0.992 20.509", "Al 0.702 3.060 20.509"]}}, "free_path": {"highest_energy_mJ_per_m2": {"r2SCAN": 985, "PBEsol": 1000, "RPBE": 884, "LDA": 1020}, "agreement": "The methods agree on the sign. They span 136, or 14% of their mean size.", "its_share_of_the_vector": 0.43, "curve_r2SCAN": {"share_of_the_vector": [0.1, 0.2, 0.3, 0.4, 0.43, 0.5, 0.6, 0.7, 0.8, 0.9, 1.0], "energy_mJ_per_m2": [122, 434, 782, 980, 985, 954, 847, 689, 570, 561, 582], "restoring_stress_GPa": [9.35, 14.31, 11.9, 2.61, 0.22, -2.49, -5.53, -6.3, -2.47, 1.07, 0.0], "expansion_along_the_normal_ang": [0.01, 0.06, 0.12, 0.18, 0.2, 0.22, 0.21, 0.19, 0.18, 0.19, 0.2], "move_to_the_side_ang": [0.02, 0.02, -0.04, -0.27, -0.34, -0.42, -0.38, -0.35, -0.32, -0.2, 0.0], "largest_moment_muB": [0.0, 0.0, 0.25, 0.0, 0.0, 0.0, 0.0, 0.0, 0.0, 0.0, 0.0], "shortest_distance_across_the_plane_ang": ["Ru–Al 2.57", "Ru–Al 2.58", "Ru–Al 2.58", "Al–Ru 2.53", "Al–Ru 2.52", "Al–Ru 2.52", "Ru–Al 2.57", "Ru–Ru 2.61", "Ru–Ru 2.62", "Ru–Ru 2.60", "Ru–Ru 2.60"]}, "at_the_highest_point_r2SCAN": {"on_the_coarser_mesh_mJ_per_m2": 992, "nearest_inequivalent_atoms": [{"element": "Ru", "height_ang": -3.22, "neighbours_ang": "1 Al at 2.498, 1 Al at 2.520, 3 Al at 2.531, 1 Al at 2.536, 2 Al at 2.591, 2 Ru at 2.924, 2 Ru at 2.958, 1 Ru at 3.047, 1 Ru at 3.062", "bader_charge_e": -2.34}, {"element": "Al", "height_ang": -3.18, "neighbours_ang": "3 Ru at 2.531, 1 Ru at 2.536, 1 Ru at 2.596, 1 Ru at 2.602, 1 Ru at 2.647, 1 Ru at 2.661, 1 Al at 2.869, 1 Al at 2.892, 2 Al at 2.924, 2 Al at 3.000", "bader_charge_e": 2.15}, {"element": "Al", "height_ang": -1.18, "neighbours_ang": "2 Ru at 2.499, 2 Ru at 2.518, 2 Ru at 2.541, 1 Ru at 2.581, 1 Al at 2.869, 1 Al at 2.892, 2 Al at 2.924, 1 Al at 3.027", "bader_charge_e": 2.06}, {"element": "Ru", "height_ang": -0.97, "neighbours_ang": "1 Al at 2.500, 1 Al at 2.517, 2 Al at 2.541, 1 Al at 2.581, 1 Al at 2.647, 1 Al at 2.661, 1 Ru at 2.729, 2 Ru at 2.924, 1 Ru at 3.047, 1 Ru at 3.062", "bader_charge_e": -1.88}, {"element": "Ru", "height_ang": 1.18, "neighbours_ang": "1 Al at 2.500, 1 Al at 2.517, 2 Al at 2.541, 1 Al at 2.581, 1 Al at 2.647, 1 Al at 2.661, 1 Ru at 2.729, 2 Ru at 2.924, 1 Ru at 3.048, 1 Ru at 3.063", "bader_charge_e": -1.88}, {"element": "Al", "height_ang": 1.39, "neighbours_ang": "2 Ru at 2.499, 2 Ru at 2.518, 2 Ru at 2.541, 1 Ru at 2.581, 1 Al at 2.869, 1 Al at 2.892, 2 Al at 2.924, 1 Al at 3.027", "bader_charge_e": 2.06}], "cell_ang": [[2.924, 0.0, 0.0], [0.0, 4.134, 0.0], [-0.91, -0.69, 21.6]], "atoms_ang": ["Ru 0.013 -0.010 1.007", "Al 1.475 2.058 0.998", "Ru 0.014 2.057 3.136", "Al 1.475 -0.010 3.155", "Ru 0.011 -0.008 5.297", "Al 1.474 2.058 5.273", "Ru 0.013 2.058 7.412", "Al 1.478 -0.011 7.446", "Ru 0.029 -0.020 9.661", "Al 1.455 2.072 9.451", "Ru 2.011 1.379 11.806", "Al 0.584 3.422 12.017", "Ru 2.027 3.435 14.056", "Al 0.562 1.370 14.022", "Ru 2.029 1.367 16.171", "Al 0.565 3.435 16.195", "Ru 2.025 3.436 18.332", "Al 0.564 1.368 18.313", "Ru 2.026 1.368 20.461", "Al 0.565 3.435 20.470"]}}, "energy_at_the_straight_path's_end_mJ_per_m2": {"r2SCAN": 584, "PBEsol": 598, "RPBE": 567, "LDA": 631}, "perfect_crystal_r2SCAN": {"space_group": "Pm-3m (221)", "unstrained_cell_to_which_the_indices_refer": {"a_ang": 2.983, "b_ang": 2.983, "c_ang": 2.983, "alpha": 90.0, "beta": 90.0, "gamma": 90.0}, "bulk_modulus_at_fixed_shape_and_sites_GPa": 220, "stress_xx_yy_zz_GPa_tension_positive": [-8.6, -10.3, 0.0], "atoms": [{"element": "Ru", "neighbours_ang": "4 Al at 2.532, 4 Al at 2.592, 2 Ru at 2.924, 4 Ru at 2.976", "bader_charge_e": -2.16}, {"element": "Al", "neighbours_ang": "4 Ru at 2.532, 4 Ru at 2.592, 2 Al at 2.924, 4 Al at 2.976", "bader_charge_e": 2.16}]}, "notes_on_the_results": {"doubts": ["r²SCAN gave atoms moments of up to 0.25 μB, though the host isn't a magnet. It tends to overstate metals' magnetism."]}, "run_times": ["r²SCAN relaxation of the perfect crystal, in the DFT code (2 atoms): 15 s on 8 vCPUs (AMD EPYC).", "a search of paths of slip on the learned potential PET-MAD (12 atoms): 19 s on 16 vCPUs (AMD EPYC).", "r²SCAN single points of the perfect crystal, in the DFT code (20 atoms): 73 s on 8 vCPUs (AMD EPYC).", "r²SCAN relaxations and single points along a slip, in the DFT code, 5 runs (20 atoms): 290 to 4,177 s each on 16 vCPUs (AMD EPYC, AMD EPYC 9755, Intel Xeon, Intel Xeon 6975P-C).", "PBEsol search for the perfect crystal's volume, in the DFT code (2 atoms): 6 s on 8 vCPUs (AMD EPYC).", "PBEsol single points on r²SCAN's structures, in the DFT code (20 atoms): 231 s on 16 vCPUs (Intel Xeon).", "RPBE search for the perfect crystal's volume, in the DFT code (2 atoms): 9 s on 8 vCPUs (AMD EPYC).", "RPBE single points on r²SCAN's structures, in the DFT code (20 atoms): 185 s on 16 vCPUs (AMD EPYC).", "LDA search for the perfect crystal's volume, in the DFT code (2 atoms): 6 s on 8 vCPUs (AMD EPYC).", "LDA single points on r²SCAN's structures, in the DFT code (20 atoms): 286 s on 16 vCPUs (Intel Xeon)."]}